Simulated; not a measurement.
{"subject": "a clean grain boundary", "material": "IrAl (CsCl type)", "boundary": "Σ3 (112)[1-10] symmetric tilt boundary", "method": "Plane-wave PAW DFT in our DFT code, at 0 K, without vibrations or spin–orbit coupling. The cell is a periodic bicrystal of 40 atoms, with two equivalent boundaries about 12 Å apart. r²SCAN relaxed its atoms (to 0.01 eV/Å, from a shaken start in place of the program's test for saddles) and its third vector, with the other two held at r²SCAN's bulk lattice. The boundary's energy is the bicrystal's excess over the perfect crystal, on the same k-points in the plane. The work of separation is the energy to part one boundary into two faces in the same repeat, so it has no plastic work and no larger reconstruction. The faces are as the cut leaves them, and may keep part of the boundary. r²SCAN relaxed the faces on a coarser mesh, and their energy is on the bicrystal's. The values in PBEsol and RPBE are single points on r²SCAN's structures, scaled evenly to each method's own bulk volume. The bicrystal's mesh has 140 k-points, a Gaussian smearing of 0.15 eV is extrapolated to none, and the smooth cutoff's middle is 570 eV in r²SCAN, 450 eV in PBEsol and 450 eV in RPBE. The search for lower electronic states was on for these energies.", "search": "Potentials only proposed the structures. 1,282 trials, many with annealing, varied the grains' slide and the boundary's number of atoms, in repeats of up to 4 coincidence cells, at the crystal's own composition. Most ran on the learned potential NEP89, and the learned potential PET-MAD ranked the best. The first two searches, which were independent, ended on the same energy. No other form came close on the potential, and r²SCAN relaxed this one. The cut is the weakest that the potential found among 21 flat and wavy ones.", "lab_check": "Our energies of conducting compounds' boundaries have no lab check, as we found no usable measurement.", "our_tests": "These are of samples from all our crystals. Of 62 boundaries searched again, about three times as long and from other seeds, 4 fell by 3 to 5% in energy and no other by over 1%. In 30, grains 1.7 times as thick changed the energy by 1.3% on average (at most 6.5%), and the excess volume by 0.03 Å (10% of its mean). Relaxing 13 again, with no symmetry and the program's own tolerances and test for saddles, left 12 within 0.5%, while one grain of the other transformed. On six, VASP's r²SCAN was within 3% of our DFT code's in the work of separation, and in the energy within 4%, or 0.003 J/m² for a twin of 0.02.", "doubts": ["Its work of separation is an upper bound, as a larger repeat or a further search may find a weaker cut."], "geometry": {"relation": "The upper grain is the lower one turned by 180° about the boundary's normal.", "disorientation_deg": 60.0, "lower_grain's_directions": {"x": "[1-10]", "y": "[11-1]"}, "r²SCAN_lattice_constants_A": [2.994, 2.994, 2.994], "in_series": ["symmetric tilt about [1-10], at 70.5° (the tilt angle, which is 0° on (001))", "symmetric tilt about [-111], at 60.0° (the tilt angle, which is 0° on (110))", "the misorientation of the (111) twin, on other planes through [1-10], at 90.0° (the plane's inclination to (111))"]}, "boundary_energy_J_m2": {"r²SCAN": 0.603, "PBEsol": 0.548, "RPBE": 0.49}, "work_of_separation_J_m2": {"r²SCAN": 4.16, "PBEsol": 4.35, "RPBE": 3.44}, "agreement": "The methods agree on the sign of the boundary's energy, and span 19% of r²SCAN's value. The methods agree on the sign of the work of separation, and span 22% of r²SCAN's value.", "r²SCAN_form": {"about": "A bond joins unlike atoms within 3.24 Å, so any between like atoms go uncounted. An atom is disturbed if its nearest shells, of twelve or more atoms, lie, as a root mean square, over a tenth of the shortest bond from their places in either grain. A hole's radius is the distance from its middle to the nearest nucleus. Counts are for one boundary.", "excess_volume_A3_per_A2": 0.17, "repeat_in_coincidence_cells": 1, "repeat's_area_A2": 22.0, "the_boundary's_plane_is": "a mirror", "disturbed_atoms_per_nm2": 27.3, "net_bonds_missing_per_nm2": 9.1, "bonds_cut_in_separation_per_nm2": 27.3, "shortest_distances_A": {"bicrystal": {"Al–Al": 2.67, "Al–Ir": 2.53, "Ir–Ir": 2.73}, "bulk": {"Al–Al": 2.99, "Al–Ir": 2.59, "Ir–Ir": 2.99}}, "roomiest_hole's_radius_A": {"bicrystal": 1.9, "bulk": 1.67}}, "r²SCAN_sites": {"about": "The 4 most disturbed of the boundary's unlike sites, and then the bulk's.", "columns": ["element", "height_over_the_boundary_A", "in_each_repeat", "bonds", "shortest_bond_A", "mean_bond_A", "voronoi_volume_A3", "bader_charge_e"], "rows": [["Al", 0.0, 1, 8, 2.59, 2.65, 14.3, 2.27], ["Ir", 0.0, 1, 8, 2.59, 2.63, 14.2, -2.71], ["Ir", 1.37, 2, 7, 2.53, 2.6, 13.9, -2.16], ["Al", 1.33, 2, 7, 2.58, 2.61, 13.9, 2.23], ["Ir", "bulk", null, 8, 2.59, 2.59, 13.4, -2.33], ["Al", "bulk", null, 8, 2.59, 2.59, 13.4, 2.33]]}, "r²SCAN_structure": {"about": "The relaxed bicrystal, in Cartesian Å. One boundary lies at z = 12.39, and the other at about 0.", "cell": [[4.234, 0.0, 0.0], [0.0, 5.185, 0.0], [0.0, 0.0, 24.784]], "atoms": ["Al 2.12 4.37 0.00", "Ir 2.12 1.78 0.00", "Al 0.00 0.90 1.33", "Ir 0.00 3.48 1.37", "Al 2.12 2.60 2.49", "Ir 2.12 0.02 2.52", "Al 0.00 4.33 3.75", "Ir 0.00 1.73 3.78", "Al 2.12 0.86 4.97", "Ir 2.12 3.46 4.98", "Al 0.00 2.59 6.20", "Ir 0.00 0.00 6.20", "Ir 2.12 1.72 7.41", "Al 2.12 4.32 7.43", "Ir 0.00 3.45 8.61", "Al 0.00 0.85 8.65", "Ir 2.12 5.17 9.87", "Al 2.12 2.58 9.90", "Ir 0.00 1.70 11.03", "Al 0.00 4.28 11.06", "Al 2.12 0.81 12.39", "Ir 2.12 3.41 12.39", "Al 0.00 4.28 13.73", "Ir 0.00 1.70 13.76", "Al 2.12 2.58 14.89", "Ir 2.12 5.17 14.92", "Al 0.00 0.85 16.14", "Ir 0.00 3.45 16.17", "Al 2.12 4.32 17.36", "Ir 2.12 1.72 17.37", "Al 0.00 2.59 18.59", "Ir 0.00 0.00 18.59", "Ir 2.12 3.46 19.81", "Al 2.12 0.86 19.82", "Ir 0.00 1.73 21.01", "Al 0.00 4.33 21.04", "Ir 2.12 0.02 22.26", "Al 2.12 2.60 22.29", "Ir 0.00 3.48 23.42", "Al 0.00 0.90 23.45"]}, "run_times": ["search for the boundary's low forms, on the learned potential NEP89 (in LAMMPS) and the learned potential PET-MAD, 2 runs: 461 to 470 s each on 16 vCPUs (AMD EPYC, Intel Xeon).", "r²SCAN relaxation of the bulk, in our DFT code (2 atoms): 16 s on 16 vCPUs (AMD EPYC).", "r²SCAN relaxation of one form of the boundary, with single points of it and of the perfect crystal, in our DFT code (40 atoms): 65 s on 16 vCPUs (AMD EPYC).", "choice of the supercell (160 atoms): 2 s on 16 vCPUs (AMD EPYC).", "r²SCAN relaxation of the boundary's supercell, in our DFT code, 2 runs (160 atoms): 35 to 106 s each on 16 vCPUs (AMD EPYC).", "search for the weakest cut, on the learned potential PET-MAD (40 atoms): 31 s on 16 vCPUs (Intel Xeon).", "r²SCAN relaxation and single point of the cleaved cell, in our DFT code (40 atoms): 318 s on 16 vCPUs (AMD EPYC).", "r²SCAN single points of the bicrystal and the perfect crystal, in our DFT code (40 atoms): 142 s on 16 vCPUs (AMD EPYC).", "PBEsol relaxation of the bulk, in our DFT code (2 atoms): 14 s on 16 vCPUs (AMD EPYC).", "PBEsol single points of the bicrystal and the perfect crystal, in our DFT code (40 atoms): 50 s on 16 vCPUs (AMD EPYC).", "PBEsol single point of the cleaved cell, in our DFT code (40 atoms): 74 s on 16 vCPUs (AMD EPYC).", "RPBE relaxation of the bulk, in our DFT code (2 atoms): 12 s on 16 vCPUs (AMD EPYC).", "RPBE single points of the bicrystal and the perfect crystal, in our DFT code (40 atoms): 54 s on 16 vCPUs (AMD EPYC).", "RPBE single point of the cleaved cell, in our DFT code (40 atoms): 73 s on 16 vCPUs (AMD EPYC)."]}